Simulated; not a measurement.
{"formula": "Zr5Ru6Zn", "space_group": "Immm", "property": "Bader charges", "method": {"name": "r²SCAN, with Bader's analysis of the density", "program": "our DFT code", "known_error": "In our tests on over 100 crystals, our DFT code's and VASP's mean charges of an element differed by 0.01 e in the median, and by about 0.3 e at most, in perchlorates, where our DFT code's match a calculation with all the electrons."}, "notes": ["Sites are numbered by element in the order of the structure's list, and are given only where an element's atoms differ by 0.05 e or more.", "A Bader charge is not an oxidation state: in a salt it's usually smaller, and in an alloy it also counts how the atoms share the space.", "Our own script averages the atoms' charges, and gives any maximum of the density on a bond between two like atoms of a non-metal or metalloid to those atoms.", "Electrons between the atoms, as in an electride, count as an atom's unless the density has a maximum there."], "values": {"mean_charges_e": {"Zr": 1.56, "Ru": -1.32, "Zn": 0.14}, "charges_of_unlike_sites_e": {"Ru1": -1.27, "Ru2": -1.35}, "mean_basin_volumes_Å3": {"Zr": 12.7, "Ru": 20.5, "Zn": 13.2}}, "structure": {"cell": {"a": 4.538, "b": 6.471, "c": 13.599}, "sites": [["Zr", "2a", 0, 0, 0], ["Zr", "4i", 0, 0, 0.3453], ["Zr", "4j", 0.5, 0, 0.1699], ["Ru", "4h", 0, 0.2581, 0.5], ["Ru", "8l", 0, 0.2479, 0.1675], ["Zn", "2d", 0.5, 0, 0.5]], "relaxed_in": "r²SCAN", "starting_structure": "a guess, made by putting other elements into another crystal's structure, and relaxing or resizing it with learned potentials"}, "ground_state": {"method": "r²SCAN", "program": "our DFT code", "energy_above_hull_meV_per_atom": 0, "magnetic_order": "none"}, "run_times": {"this_property": ["Our DFT code, r²SCAN single point with Bader charges (12 atoms, 480 k-points): 13 s on 16 vCPUs (AMD EPYC)."]}}